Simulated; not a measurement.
{"formula": "Mn2As3", "space_group": "C2/m", "property": "magnetocrystalline anisotropy and orbital moments", "method": {"name": "r²SCAN with spin–orbit coupling, in the projected form, by second variation, summed by tetrahedra, without the spins' canting", "program": "dft", "known_error": "On 20 ferromagnetic metals in our tests, given their measured structures and orders, it had the measured easy direction for 16 and the anisotropy constant within a factor of two for 10, but another order can reverse its sign. r²SCAN has no unique form for spins that can tilt. On 60 random magnets with small cells, in the DFT code but with smearing, older PAW data and coarser k-meshes, the spin–orbit part in its multicollinear form, which we trust less, differed from the projected form's by a median of 21%, and had the other sign for 6."}, "notes": ["These values belong to the calculated collinear order, which may well not be the real one, and another order would have others.", "The anisotropy field is 2K/M, the magnetic hardness is √(K/μ₀M²), and the bound on the energy product is for a coercivity as large as that field.", "The anisotropy is for 0 K, and includes the dipolar energy. We haven't tested the orbital moments against measurements.", "An element's sites are numbered as they come in the structure.", "The remaining notes are on the crystal's structure and ground state.", "r²SCAN can give a metal moments that are too large, or that the real one lacks, and can choose the wrong order.", "r²SCAN's large moments on Mn made several metals' volumes over 5% too large in our tests."], "caution": "Some of these results are doubtful; see the notes after them.", "values": {"anisotropy_constant_MJ_per_m3": 0.098, "anisotropy_energy_meV_per_magnetic_atom": 0.028, "easy_axis": "[0.12 0 1]", "hard_axis": "b", "direction_is_clear_of_the_k_point_error": true, "anisotropy_field_T": 0.31, "magnetic_hardness_parameter": 0.45, "bound_on_the_energy_product_kJ_per_m3": 118, "spin_magnetisation_T": 0.78, "orbital_moments_μB": {"spins along [0.12 0 1]": {"Mn1": 0.019, "Mn2": 0.017, "As1": 0.004, "As2": 0.005}, "spins along [1 0 0.60]": {"Mn1": 0.018, "Mn2": 0.02, "As1": 0.004, "As2": 0.003}}}, "structure": {"cell": {"a": 12.82, "b": 3.65, "c": 9.584, "beta": 124.74}, "sites": [["Mn", "4i", 0.1201, 0, 0.3422], ["Mn", "4i", 0.2467, 0, 0.1541], ["As", "4i", 0.1197, 0, 0.8372], ["As", "4i", 0.3571, 0, 0.4669], ["As", "4i", 0.3978, 0, 0.8617]], "relaxed_in": "r²SCAN", "starting_structure": "a guess, made by putting other elements into another crystal's structure, and relaxing or resizing it with learned potentials"}, "ground_state": {"method": "r²SCAN", "program": "dft", "energy_above_hull_meV_per_atom": 65, "magnetic_order": "ferromagnetic"}, "notes_on_the_results": {"notes": ["Spin–orbit coupling is added to the collinear state by second variation. In r²SCAN the spin moments within atomic spheres are Mn1 3.42, Mn2 3.28, As1 −0.23, As2 −0.23, As3 −0.10 μB.", "The easiest direction is [0.12 0 1]. Spins along [1 0 0.60] cost 0.0283 meV per magnetic atom more, and along b, the hardest, 0.0325. The barrier between the first two is K = 0.098 MJ/m³, to within about 0.035 from the k-points and how they are summed.", "In meV per magnetic atom, the energy along [1 0 0.60] less that along [0.12 0 1] is made of +0.0074 from spin–orbit coupling in second variation with smearing, +0.0059 from removing the smearing and +0.0150 from the dipolar fields between the atoms (without a sample's shape). Half the change in each element's spin–orbit energy is Mn +0.0275, As −0.0219. That splits what two elements cause together equally between them, and would add up to the first part if second order were exact. The shares leave out what removing the smearing adds, so they are at best a rough guide to which element causes the anisotropy.", "Orbital moments are means over a site's atoms, projected on orthogonalised (Löwdin) atomic orbitals, in second variation, and positive where parallel to the atom's spin.", "The elements' parts nearly cancel, so second variation may be far off a self-consistent result.", "The dipolar part is summed over the spin density of the run without spin–orbit coupling. It leaves out each atom's field on itself, taking an atom to be all the points that lie nearest to it. With touching spheres as the atoms, it would be +0.0145 meV per magnetic atom, in place of +0.0150.", "In its projected form, r²SCAN sees the spin density only along the direction that is being tested, so a tilt of the spins away from that direction has no exchange field. Symmetry lets the spins cant when they lie along some of these directions. The projected form leaves out the energy of that canting, which can exceed the whole anisotropy, and reverse its sign.", "The finest k-mesh has 1,800 points. The directions' energies are summed on it by tetrahedra, which have no smearing but converge more slowly with the k-mesh. The density, the spin and orbital moments and the elements' shares have a Gaussian smearing of 0.1 eV. The PAW data and the cutoff, of 528 eV, are the defaults of the DFT code."]}, "run_times": {"this_property": ["r²SCAN single point (10 atoms, 225 k-points, spin-polarised): 32 s on 8 vCPUs (Intel Xeon).", "NumPy and SciPy, dipolar sum over the spin density: 5 s on 8 vCPUs (Intel Xeon).", "r²SCAN single point with force-theorem magnetic anisotropy, continued from the converged state (10 atoms, 225 k-points, 1,800-point k-mesh for the non-self-consistent bands, spin-polarised): 5.8 min on 8 vCPUs (Intel Xeon).", "Together these used 51 vCPU-minutes."]}}